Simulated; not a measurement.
{"material": "Fm-3m Mg₂Ge(111) on Pnma Sb₂S₃(100)", "family": "junctions of semiconductors and insulators", "design": {"substrate": "Sb2S3", "film": "Mg2Ge", "fit": 1}, "method": "One abrupt interface between two stoichiometric slabs in vacuum, at 0 K, with the film strained to the substrate. Indices are on the axes of each space group's standard setting. Each crystal was relaxed beforehand in r²SCAN+rVV10 in VASP. The learned potential PET-MAD ranked its faces and endings, and with D3 chose the arrangement, and but for magnetic metals and some other magnets set the film's thinning and inner displacements and each slab's far face, which DFT holds as they are. r²SCAN+rVV10 in our DFT code (PAW, 480 eV, dipole correction) relaxed up to 6 Å on each side of the interface, and the same atoms of each slab alone, for up to three pairs of endings. The values are those of the pair with the highest work of separation less the cost of its two cuts, which is the potential's less what the bare slabs gain in DFT. Band edges are those of the unstrained bulk crystals in HSE06, plus any spin–orbit shift from r²SCAN in VASP, lined up by the atoms' potentials in each slab's middle, and followed to the interface along any field there.", "check_against_measurements": {"summary": "The valence offsets were compared with published measurements on 103 pairs, whatever face was measured, and the conduction offsets on 40, many of them derived from measured gaps. They were 0.91 and 0.93 eV off (root mean square). Half of the valence offsets were within 0.38 eV, but 19 missed by over 1 eV, and the worst by 3.9 eV. Sorted afterwards, those with a face that is said to be made neutral by a partly filled plane, or with a warning of a field, did no better than predicting no change, and those with a gap of over 6 eV were about 1.2 eV off. The work and the dipole are unchecked. About a fifth of the library was added after this comparison: most of its magnets, ordered alloys and semimetals, every crystal of over 24 atoms, and those with Pr, Nd or a noble gas.", "properties": {"valence offset": {"bar": "missed, with a mean error in a change of 0.92 eV, against a bar of 0.35 and 1.76 for predicting no change", "least_change_taken_as_resolved": "0.95 eV"}, "conduction offset": {"bar": "missed, with a mean error in a change of 0.70 eV, against a bar of 0.35 and 1.42 for predicting no change", "least_change_taken_as_resolved": "0.95 eV"}}}, "known_limit": "Our DFT code often warns that a k-mesh, which is shifted off Γ, lacks the crystal's symmetry. For 107 bulk crystals with that warning, the HSE06 gaps were within 0.1 eV of VASP's. Its effect on the slabs is untested.", "warnings": ["Nothing tests how far the two crystals would react in time, or whether this interface could be grown. Other faces, endings or oxygen contents can give very different values."], "substrate": {"formula": "Sb2S3", "space_group": "Pnma", "lattice_lengths_A": [11.443, 3.839, 11.22], "face": "(100)", "cells_in_the_ending": 1, "outer_planes_before_relaxing": "S, SbS at 0.8 Å, SbS at 1.9 Å, SbS at 2.8 Å", "on_the_relaxed_bare_face": "each element's outermost atom lies at a depth of 0.0 Å for S and 0.7 Å for Sb", "hse06_gap_eV": 1.78, "r2scan_rvv10_gap_without_spin_orbit_coupling_eV": 1.47, "spin_orbit_coupling_included": true, "bare_ionisation_energy_eV": 5.78, "bare_electron_affinity_eV": 4.0}, "film": {"formula": "Mg2Ge", "space_group": "Fm-3m", "lattice_lengths_A": [6.343, 6.343, 6.343], "face": "(111)", "cells_in_the_ending": 1, "outer_planes_before_relaxing": "Mg, Ge at 0.9 Å, Mg at 1.8 Å", "on_the_relaxed_bare_face": "each element's outermost atom lies at a depth of 0.0 Å for Mg and 0.7 Å for Ge", "note": "The lattice lengths are the unstrained crystal's, and the bare levels the strained film's.", "hse06_gap_eV": 0.42, "r2scan_rvv10_gap_without_spin_orbit_coupling_eV": 0.39, "spin_orbit_coupling_included": true, "bare_ionisation_energy_eV": 3.26, "bare_electron_affinity_eV": 2.84}, "fit": "5 cells of Mg₂Ge(111) on 2 of Sb₂S₃(100), with [1-21] along [010], in 86.1 Å² and 185 atoms; the film is strained by +0.1% and −1.2% in the plane and +0.4% along its normal", "values": {"valence_offset_eV": 1.61, "conduction_offset_eV": 0.24, "work_of_separation_J_per_m2": 0.5, "shortest_distance_across_A": 2.47, "interface_dipole_eV": -0.91, "alignment": "staggered (type II), with the lower conduction edge in Sb₂S₃ and the higher valence edge in Mg₂Ge"}, "standard_errors": {}, "definitions": {"valence_offset_eV": "The film's valence edge less the substrate's.", "conduction_offset_eV": "The film's conduction edge less the substrate's.", "work_of_separation_J_per_m2": "The energy to part the interface into two relaxed slabs, with the film still strained.", "shortest_distance_across_A": "The shortest distance between an atom of the substrate and one of the film.", "interface_dipole_eV": "How far joining raises the film's levels against the substrate's, from where a common vacuum level puts them."}, "search": ["the learned potential PET-MAD, with D3's dispersion, relaxed 32 placings, and has a work of separation of 0.64 J/m² for this one", "Sb₂S₃ ends, before relaxing and in one cell of its face, in S, SbS at 0.8 Å, SbS at 1.9 Å, SbS at 2.8 Å", "Mg₂Ge ends, before relaxing and in one cell of its face, in Mg, Ge at 0.9 Å, Mg at 1.8 Å"], "other_endings": [], "bonding": "shortest distance across 2.47 Å (Mg–S, the film's atom first); contacts within 1.17 times their covalent radii and 0.7 Å of both atoms' shortest: Mg–S 3.5 per nm² at 2.47–2.54 Å, Ge–Sb 1.2 per nm² at 2.85 Å, Mg–Sb 1.2 per nm² at 2.99 Å", "structure": {"cell_A": [[-7.678, 0.0, 0.0], [-3.839, -11.22, 0.0], [0.0, 0.0, 61.44]], "symbols": "S Sb S S Sb Sb S S Sb S S Sb S S Sb Sb S S Sb S S Sb S S Sb Sb S S Sb S S Sb S S Sb Sb S S Sb S S Sb S S Sb Sb S S Sb S S Sb S S Sb Sb S S Sb S S Sb S S Sb Sb S S Sb S S Sb S S Sb Sb S S Sb S Mg Ge Mg Mg Ge Mg Mg Ge Mg Mg Ge Mg Mg Ge Mg Mg Ge Mg Mg Ge Mg Mg Ge Mg Mg Ge Mg Mg Ge Mg Mg Ge Mg Mg Ge Mg Mg Ge Mg Mg Ge Mg Mg Ge Mg Mg Ge Mg Mg Ge Mg Mg Ge Mg Mg Ge Mg Mg Ge Mg Mg Ge Mg Mg Ge Mg Mg Ge Mg Mg Ge Mg Mg Ge Mg Mg Ge Mg Mg Ge Mg Mg Ge Mg Mg Ge Mg Mg Ge Mg Mg Ge Mg Mg Ge Mg Mg Ge Mg Mg Ge Mg Mg Ge Mg", "substrate_atoms": 80, "positions_from_the_learned_potential_A": [[-6.73, -9.14, 6.93], [-4.81, -10.79, 7.62], [-4.81, -6.27, 7.67], [-6.72, -1.45, 8.74], [-6.73, -7.39, 8.85], [-4.8, -3.62, 9.6], [-4.8, -9.91, 9.89], [-6.72, -4.97, 10.64], [-6.73, -0.42, 10.98], [-4.8, -2.2, 11.65], [-6.72, -7.75, 12.66], [-4.8, -6.0, 13.31], [-4.8, -10.54, 13.58], [-6.72, -4.24, 14.43], [-6.72, -9.27, 14.67], [-4.8, -1.95, 15.33], [-4.8, -6.98, 15.57], [-6.72, -0.68, 16.42], [-6.72, -5.22, 16.7], [-4.8, -3.47, 17.35], [-6.72, -9.08, 18.38], [-4.8, -10.83, 19.03], [-4.8, -6.29, 19.3], [-6.72, -1.37, 20.15], [-6.72, -7.56, 20.4], [-4.8, -3.66, 21.05], [-4.8, -9.85, 21.3], [-6.72, -4.93, 22.15], [-6.72, -0.39, 22.42], [-4.8, -2.14, 23.07], [-6.71, -7.82, 24.05], [-4.85, -6.15, 24.54], [-4.82, -10.52, 25.14], [-6.83, -4.03, 25.86], [-6.74, -9.18, 26.19], [-4.67, -1.48, 26.84], [-4.91, -6.89, 27.01], [-6.82, -0.78, 27.89], [-6.73, -5.18, 28.14], [-4.73, -3.54, 28.59], [-10.57, -9.14, 6.93], [-8.65, -10.79, 7.62], [-8.65, -6.27, 7.67], [-2.88, -1.45, 8.74], [-2.89, -7.39, 8.85], [-8.64, -3.62, 9.6], [-8.64, -9.91, 9.89], [-2.88, -4.97, 10.64], [-2.89, -0.42, 10.98], [-0.97, -2.2, 11.65], [-2.88, -7.75, 12.66], [-8.64, -6.0, 13.31], [-8.64, -10.54, 13.58], [-2.88, -4.24, 14.43], [-10.56, -9.27, 14.67], [-0.96, -1.95, 15.33], [-8.64, -6.98, 15.57], [-2.88, -0.68, 16.42], [-2.88, -5.22, 16.7], [-8.64, -3.47, 17.35], [-10.56, -9.08, 18.38], [-8.64, -10.83, 19.03], [-8.64, -6.29, 19.3], [-2.88, -1.37, 20.15], [-2.88, -7.56, 20.4], [-8.64, -3.66, 21.05], [-8.64, -9.85, 21.3], [-2.88, -4.93, 22.15], [-2.88, -0.39, 22.42], [-0.96, -2.14, 23.07], [-2.92, -7.77, 24.17], [-8.72, -5.88, 24.69], [-8.72, -10.46, 25.11], [-2.86, -4.29, 25.73], [-10.65, -9.3, 26.24], [-0.81, -2.18, 26.54], [-8.56, -6.93, 26.98], [-3.16, -0.18, 28.2], [-2.91, -5.33, 27.99], [-8.69, -3.45, 28.69], [-9.03, -3.98, 54.51], [-6.47, -3.99, 53.8], [-7.75, -6.23, 52.8], [-6.48, -3.99, 51.0], [-7.76, -6.23, 50.05], [-9.04, -3.98, 49.15], [-7.76, -6.23, 47.32], [-9.04, -3.98, 46.39], [-6.48, -3.98, 45.47], [-1.36, -3.98, 43.64], [-6.48, -3.98, 42.72], [-7.76, -6.23, 41.8], [-6.48, -3.98, 39.96], [-7.76, -6.23, 39.04], [-9.04, -3.98, 38.12], [-7.76, -6.23, 36.29], [-1.37, -4.0, 35.42], [-6.48, -3.99, 34.47], [-1.35, -3.92, 32.64], [-6.5, -3.97, 31.8], [-7.72, -6.22, 30.92], [-5.2, -6.23, 54.51], [-2.63, -6.23, 53.8], [-3.91, -8.47, 52.8], [-2.64, -6.23, 51.0], [-3.92, -8.47, 50.05], [-5.2, -6.23, 49.15], [-3.92, -8.47, 47.32], [-5.2, -6.23, 46.39], [-2.64, -6.23, 45.47], [-5.2, -6.23, 43.64], [-2.64, -6.23, 42.72], [-3.92, -8.47, 41.8], [-2.64, -6.23, 39.96], [-3.92, -8.47, 39.04], [-5.2, -6.23, 38.12], [-3.92, -8.47, 36.29], [-5.19, -6.24, 35.39], [-2.62, -6.24, 34.39], [-5.19, -6.21, 32.6], [-2.64, -6.22, 31.6], [-3.91, -8.48, 30.89], [-5.2, -10.72, 54.51], [-10.31, -10.72, 53.8], [-7.75, -1.74, 52.8], [-10.32, -10.72, 51.0], [-7.76, -1.74, 50.05], [-5.2, -10.72, 49.15], [-7.76, -1.74, 47.32], [-5.2, -10.72, 46.39], [-10.32, -10.72, 45.47], [-5.2, -10.72, 43.64], [-10.32, -10.72, 42.72], [-7.76, -1.74, 41.8], [-10.32, -10.72, 39.96], [-7.76, -1.74, 39.04], [-5.2, -10.72, 38.12], [-7.76, -1.74, 36.29], [-5.19, -10.71, 35.39], [-10.33, -10.7, 34.39], [-5.2, -10.77, 32.55], [-10.31, -10.73, 31.6], [-7.76, -1.79, 30.53], [-9.03, -8.47, 54.51], [-6.47, -8.47, 53.8], [-7.75, -10.72, 52.8], [-6.48, -8.47, 51.0], [-7.76, -10.72, 50.05], [-9.04, -8.47, 49.15], [-7.76, -10.72, 47.32], [-9.04, -8.47, 46.39], [-6.48, -8.47, 45.47], [-9.04, -8.47, 43.64], [-6.48, -8.47, 42.72], [-7.76, -10.72, 41.8], [-6.48, -8.47, 39.96], [-7.76, -10.72, 39.04], [-9.04, -8.47, 38.12], [-7.76, -10.72, 36.29], [-9.03, -8.47, 35.37], [-6.46, -8.48, 34.38], [-9.01, -8.54, 32.53], [-6.47, -8.49, 31.59], [-7.72, -10.84, 30.55], [-5.2, -1.74, 54.51], [-2.63, -1.74, 53.8], [-3.91, -3.98, 52.8], [-2.64, -1.74, 51.0], [-3.92, -3.98, 50.05], [-5.2, -1.74, 49.15], [-3.92, -3.98, 47.32], [-5.2, -1.74, 46.39], [-2.64, -1.74, 45.47], [-5.2, -1.74, 43.64], [-2.64, -1.74, 42.72], [-3.92, -3.98, 41.8], [-2.64, -1.74, 39.96], [-3.92, -3.98, 39.04], [-5.2, -1.74, 38.12], [-3.92, -3.98, 36.29], [-5.21, -1.73, 35.41], [-2.65, -1.73, 34.45], [-5.22, -1.69, 32.61], [-2.63, -1.73, 31.78], [-3.96, -3.87, 30.93]], "relaxed_positions_A": [[-6.73, -9.14, 6.93], [-4.81, -10.79, 7.62], [-4.81, -6.27, 7.67], [-6.72, -1.45, 8.74], [-6.73, -7.39, 8.85], [-4.8, -3.62, 9.6], [-4.8, -9.91, 9.89], [-6.72, -4.97, 10.64], [-6.73, -0.42, 10.98], [-4.8, -2.2, 11.65], [-6.72, -7.75, 12.66], [-4.8, -6.0, 13.31], [-4.8, -10.54, 13.58], [-6.72, -4.24, 14.43], [-6.72, -9.27, 14.67], [-4.8, -1.95, 15.33], [-4.8, -6.98, 15.57], [-6.72, -0.68, 16.42], [-6.72, -5.22, 16.7], [-4.8, -3.47, 17.35], [-6.72, -9.08, 18.38], [-4.8, -10.83, 19.03], [-4.8, -6.29, 19.3], [-6.72, -1.37, 20.15], [-6.72, -7.56, 20.4], [-4.8, -3.66, 21.05], [-4.8, -9.85, 21.3], [-6.72, -4.93, 22.15], [-6.72, -0.39, 22.42], [-4.8, -2.14, 23.07], [-6.65, -7.72, 24.09], [-4.7, -6.15, 24.65], [-4.79, -10.51, 25.06], [-6.81, -3.95, 25.92], [-6.67, -9.22, 26.14], [-4.64, -1.43, 26.77], [-4.77, -6.98, 27.04], [-6.74, -0.69, 27.79], [-6.68, -4.76, 28.95], [-4.64, -3.42, 28.69], [-10.57, -9.14, 6.93], [-8.65, -10.79, 7.62], [-8.65, -6.27, 7.67], [-2.88, -1.45, 8.74], [-2.89, -7.39, 8.85], [-8.64, -3.62, 9.6], [-8.64, -9.91, 9.89], [-2.88, -4.97, 10.64], [-2.89, -0.42, 10.98], [-0.97, -2.2, 11.65], [-2.88, -7.75, 12.66], [-8.64, -6.0, 13.31], [-8.64, -10.54, 13.58], [-2.88, -4.24, 14.43], [-10.56, -9.27, 14.67], [-0.96, -1.95, 15.33], [-8.64, -6.98, 15.57], [-2.88, -0.68, 16.42], [-2.88, -5.22, 16.7], [-8.64, -3.47, 17.35], [-10.56, -9.08, 18.38], [-8.64, -10.83, 19.03], [-8.64, -6.29, 19.3], [-2.88, -1.37, 20.15], [-2.88, -7.56, 20.4], [-8.64, -3.66, 21.05], [-8.64, -9.85, 21.3], [-2.88, -4.93, 22.15], [-2.88, -0.39, 22.42], [-0.96, -2.14, 23.07], [-2.84, -7.74, 24.06], [-8.51, -5.69, 24.87], [-8.61, -10.47, 25.01], [-2.81, -4.26, 25.81], [-10.57, -9.18, 26.13], [-0.74, -2.18, 26.57], [-8.59, -6.99, 27.0], [-3.12, -0.18, 28.19], [-2.86, -5.52, 27.97], [-8.66, -3.24, 28.86], [-9.08, -4.07, 54.55], [-6.52, -4.07, 53.83], [-7.8, -6.32, 52.83], [-6.53, -4.07, 51.03], [-7.81, -6.31, 50.08], [-9.09, -4.07, 49.18], [-7.81, -6.31, 47.35], [-9.09, -4.07, 46.43], [-6.53, -4.07, 45.5], [-1.41, -4.07, 43.67], [-6.53, -4.07, 42.75], [-7.81, -6.31, 41.83], [-6.53, -4.07, 39.99], [-7.81, -6.31, 39.07], [-9.09, -4.07, 38.15], [-7.81, -6.31, 36.32], [-1.4, -4.08, 35.4], [-6.52, -4.09, 34.53], [-1.42, -4.0, 32.66], [-6.54, -4.08, 31.71], [-7.84, -6.44, 31.13], [-5.25, -6.31, 54.55], [-2.68, -6.32, 53.83], [-3.96, -8.56, 52.83], [-2.69, -6.32, 51.03], [-3.97, -8.56, 50.08], [-5.25, -6.31, 49.18], [-3.97, -8.56, 47.35], [-5.25, -6.31, 46.43], [-2.69, -6.31, 45.5], [-5.25, -6.31, 43.67], [-2.69, -6.31, 42.75], [-3.97, -8.56, 41.83], [-2.69, -6.31, 39.99], [-3.97, -8.56, 39.07], [-5.25, -6.31, 38.15], [-3.97, -8.56, 36.32], [-5.23, -6.31, 35.38], [-2.66, -6.33, 34.44], [-5.21, -6.36, 32.62], [-2.71, -6.31, 31.59], [-3.97, -8.6, 30.85], [-5.25, -10.8, 54.55], [-10.36, -10.8, 53.83], [-7.8, -1.83, 52.83], [-10.37, -10.8, 51.03], [-7.81, -1.83, 50.08], [-5.25, -10.8, 49.18], [-7.81, -1.83, 47.35], [-5.25, -10.8, 46.43], [-10.37, -10.8, 45.5], [-5.25, -10.8, 43.67], [-10.37, -10.8, 42.75], [-7.81, -1.83, 41.83], [-10.37, -10.8, 39.99], [-7.81, -1.83, 39.07], [-5.25, -10.8, 38.15], [-7.81, -1.83, 36.32], [-5.25, -10.78, 35.43], [-10.39, -10.8, 34.44], [-5.26, -10.81, 32.66], [-10.36, -10.8, 31.6], [-7.89, -1.72, 30.72], [-9.08, -8.56, 54.55], [-6.52, -8.56, 53.83], [-7.8, -10.8, 52.83], [-6.53, -8.56, 51.03], [-7.81, -10.8, 50.08], [-9.09, -8.56, 49.18], [-7.81, -10.8, 47.35], [-9.09, -8.56, 46.43], [-6.53, -8.56, 45.5], [-9.09, -8.56, 43.67], [-6.53, -8.56, 42.75], [-7.81, -10.8, 41.83], [-6.53, -8.56, 39.99], [-7.81, -10.8, 39.07], [-9.09, -8.56, 38.15], [-7.81, -10.8, 36.32], [-9.09, -8.56, 35.38], [-6.52, -8.56, 34.44], [-9.08, -8.69, 32.6], [-6.52, -8.62, 31.64], [-7.75, -10.91, 30.55], [-5.25, -1.83, 54.55], [-2.68, -1.83, 53.83], [-3.96, -4.07, 52.83], [-2.69, -1.83, 51.03], [-3.97, -4.07, 50.08], [-5.25, -1.83, 49.18], [-3.97, -4.07, 47.35], [-5.25, -1.83, 46.43], [-2.69, -1.83, 45.5], [-5.25, -1.83, 43.67], [-2.69, -1.83, 42.75], [-3.97, -4.07, 41.83], [-2.69, -1.83, 39.99], [-3.97, -4.07, 39.07], [-5.25, -1.83, 38.15], [-3.97, -4.07, 36.32], [-5.27, -1.84, 35.39], [-2.69, -1.8, 34.51], [-5.24, -1.71, 32.62], [-2.68, -1.77, 31.85], [-3.9, -3.92, 30.99]], "largest_force_eV_per_A": 0.029}, "run_times": ["structure search with the learned potential PET-MAD and D3 (185 atoms): 237 s on 16 vCPUs (AMD EPYC).", "r²SCAN+rVV10 potentials and edges of a bulk crystal in our DFT code, 2 runs (3 to 20 atoms): 4 to 6 s each on 16 vCPUs (AMD EPYC).", "HSE06 band edges of a bulk crystal in our DFT code, 2 runs (3 to 20 atoms): 9 to 18 s each on 16 vCPUs (AMD EPYC).", "r²SCAN+rVV10 relaxation of a slab in our DFT code, 3 runs (80 to 185 atoms): 56 to 524 s each on 16 vCPUs (AMD EPYC).", "r²SCAN+rVV10 single point of a slab in our DFT code, 3 runs (80 to 185 atoms): 39 to 316 s each on 16 vCPUs (AMD EPYC)."]}